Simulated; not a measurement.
{"series": "Paramagnetic defects on a site of C in 4H-SiC, at the charge 0", "what_changes": "what is there (a small v is a vacancy)", "about": "These values are gathered from the members' own records, and the series may have further members that aren't given here. A pair of members is compared in the methods that have both. The methods disagree on it if two put it in opposite orders, each by more than any stated margin, and it's otherwise too close to tell if one is within that margin. Signs are counted likewise. A percentage is null where the mean size is within the margin. Agreement between methods doesn't show that they're right.", "quantities": [{"quantity": "the principal hyperfine coupling of ¹³C, for the shell and along the axis where it's largest in HSE06, in MHz", "methods_and_checks": ["These are calculated by DFT in VASP, in HSE06, a dielectric-dependent PBE0, r²SCAN and PBEsol, all at HSE06's static structure, with no spin–orbit coupling. Even in the hybrids, a small isotropic part can be off by tens of per cent or more for that reason, as each record's tests on radicals show. Each cell has one k-point. For the same spin density a coupling goes as 1/S. Against measured couplings, HSE06's median error in size was 7% for nuclei other than transition-metal guests' own, which passed our check, and 39% for those, which missed it: d³ and d⁵ ions were too small, and the d⁷ and d⁸ ions of Co, Ni and Cu too large."], "members": [{"member": "B_C, S = 1/2", "note": "on the quasi-cubic site of C", "HSE06": 39.0, "DD-PBE0": 35.8, "r²SCAN": 44.6, "PBEsol": 28.6}, {"member": "Cl_C, S = 1/2", "note": "on the hexagonal site of C", "HSE06": 30.4, "DD-PBE0": 29.8, "r²SCAN": 34.3, "PBEsol": 28.2}, {"member": "F_C, S = 1/2", "note": "on the quasi-cubic site of C. In PBEsol this coupling differs between the one k-point and a mesh by 17% of the larger.", "HSE06": 34.9, "DD-PBE0": 35.3, "r²SCAN": 35.9, "PBEsol": 36.4}], "agreement": {"margin": 1.0, "all methods": {"on_each_member's_sign": {"agree": 3, "disagree": 0}, "on_each_pair's_order": {"agree": 1, "disagree": 1, "too_close_to_tell": 1}}, "DD-PBE0 against HSE06": {"on_each_member's_sign": {"agree": 3, "disagree": 0}, "on_each_pair's_order": {"agree": 2, "disagree": 0, "too_close_to_tell": 1}, "mean_difference": -1.13, "mean_absolute_difference_as_percent_of_the_mean_size": 4.0, "mean_absolute_difference_in_changes_between_members_as_percent_of_their_mean_size": 41.9}, "r²SCAN against HSE06": {"on_each_member's_sign": {"agree": 3, "disagree": 0}, "on_each_pair's_order": {"agree": 3, "disagree": 0}, "mean_difference": 3.5, "mean_absolute_difference_as_percent_of_the_mean_size": 10.1, "mean_absolute_difference_in_changes_between_members_as_percent_of_their_mean_size": 53.5}, "PBEsol against HSE06": {"on_each_member's_sign": {"agree": 3, "disagree": 0}, "on_each_pair's_order": {"agree": 1, "disagree": 1, "too_close_to_tell": 1}, "mean_difference": -3.7, "mean_absolute_difference_as_percent_of_the_mean_size": 13.5, "mean_absolute_difference_in_changes_between_members_as_percent_of_their_mean_size": 138.4}}}, {"quantity": "the principal hyperfine coupling of ²⁹Si, for the shell and along the axis where it's largest in HSE06, in MHz", "methods_and_checks": ["These are calculated by DFT in VASP, in HSE06, a dielectric-dependent PBE0, r²SCAN and PBEsol, all at HSE06's static structure, with no spin–orbit coupling. Even in the hybrids, a small isotropic part can be off by tens of per cent or more for that reason, as each record's tests on radicals show. Each cell has one k-point. For the same spin density a coupling goes as 1/S. Against measured couplings, HSE06's median error in size was 7% for nuclei other than transition-metal guests' own, which passed our check, and 39% for those, which missed it: d³ and d⁵ ions were too small, and the d⁷ and d⁸ ions of Co, Ni and Cu too large."], "members": [{"member": "B_C, S = 1/2", "note": "on the quasi-cubic site of C", "HSE06": -65.7, "DD-PBE0": -59.3, "r²SCAN": -58.3, "PBEsol": -51.6}, {"member": "Cl_C, S = 1/2", "note": "on the hexagonal site of C", "HSE06": -240.0, "DD-PBE0": -229.0, "r²SCAN": -257.0, "PBEsol": -211.0}, {"member": "F_C, S = 1/2", "note": "on the quasi-cubic site of C", "HSE06": -219.0, "DD-PBE0": -204.0, "r²SCAN": -249.0, "PBEsol": -172.0}], "agreement": {"margin": 1.0, "all methods": {"on_each_member's_sign": {"agree": 3, "disagree": 0}, "on_each_pair's_order": {"agree": 3, "disagree": 0}}, "DD-PBE0 against HSE06": {"on_each_member's_sign": {"agree": 3, "disagree": 0}, "on_each_pair's_order": {"agree": 3, "disagree": 0}, "mean_difference": 10.8, "mean_absolute_difference_as_percent_of_the_mean_size": 6.2, "mean_absolute_difference_in_changes_between_members_as_percent_of_their_mean_size": 4.9}, "r²SCAN against HSE06": {"on_each_member's_sign": {"agree": 3, "disagree": 0}, "on_each_pair's_order": {"agree": 3, "disagree": 0}, "mean_difference": -13.2, "mean_absolute_difference_as_percent_of_the_mean_size": 10.4, "mean_absolute_difference_in_changes_between_members_as_percent_of_their_mean_size": 21.5}, "PBEsol against HSE06": {"on_each_member's_sign": {"agree": 3, "disagree": 0}, "on_each_pair's_order": {"agree": 3, "disagree": 0}, "mean_difference": 30.0, "mean_absolute_difference_as_percent_of_the_mean_size": 17.2, "mean_absolute_difference_in_changes_between_members_as_percent_of_their_mean_size": 18.9}}}]}